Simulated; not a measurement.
{"formula": "BaSr5", "space_group": "C2/m", "property": "plasma frequency and Fermi velocity", "method": {"name": "r²SCAN", "program": "The DFT code and BoltzTraP2 26.3.1", "known_error": "In our tests on 28 metals, its plasma frequencies missed the measured ones by 13% in the median and were mostly too high, most of all in the magnets Fe and FeSn, at 1.7 and 2.6 times the measured."}, "notes": ["BoltzTraP2 interpolated the bands from 3572 irreducible k-points. The sums over the Fermi surface are at 300 K, without spin–orbit coupling. The plasma frequency is Drude's, unscreened. All electrons are taken to have one mean free path λ, which isn't calculated. Correlations that make electrons heavier are left out.", "These are the figures of the magnetic order that is given, and can change much with that order."], "caution": "The crystal's structure or ground state is in some doubt; see the notes after the results.", "values": {"plasma_frequency_eV": 0.76, "rms_fermi_velocity_1e5_m_per_s": 2.23, "resistivity_times_mean_free_path_1e-16_ohm_m2": 210, "lowest_plasma_frequency_eV": 0.39, "highest_plasma_frequency_eV": 0.95, "resistivity_times_mean_free_path_along_best_axis_1e-16_ohm_m2": 146, "resistivity_times_mean_free_path_along_worst_axis_1e-16_ohm_m2": 631, "spin_polarisation_of_current_percent": 78}, "structure": {"cell": {"a": 14.834, "b": 6.856, "c": 8.514, "beta": 126.47}, "sites": [["Ba", "2a", 0, 0, 0], ["Sr", "2c", 0, 0, 0.5], ["Sr", "4i", 0.3311, 0, 0.664], ["Sr", "4i", 0.3354, 0, 0.169]], "relaxed_in": "r²SCAN", "starting_structure": "a guess, made by putting other elements into another crystal's structure, and relaxing or resizing it with learned potentials"}, "ground_state": {"method": "r²SCAN", "program": "dft", "energy_above_hull_meV_per_atom": null, "magnetic_order": "ferrimagnetic"}, "notes_on_the_results": {"notes": ["The plasma frequency is 0.95 eV along b, 0.83 at 16° from the normal to the ab plane and 0.39 at 16° from a, with a root mean square of 0.76.", "The resistivity times λ is 146 × 10⁻¹⁶ Ω m² along b, 170 at 16° from the normal to the ab plane and 631 at 16° from a, with a harmonic mean of 210.", "The mean plasma frequency is 0.72 eV for the spin of the positive moments and 0.26 eV for the spin of the negative moments, which add in squares. In these sums the two spins have 0.20 and 0.06 states per eV and atom, with root-mean-square velocities of 2.38 and 1.58 × 10⁵ m/s. With one relaxation time, the current's spin polarisation is 78%, in favour of the spin of the positive moments.", "The remaining notes are on the crystal's structure and ground state.", "The spin density's absolute value adds up to 3.35 μB per formula unit, and the moments within atomic spheres, without their signs, to 0.05. Before it's relaxed, this state lies 37 meV per atom below the one without spin. DFT often gives a metal weak moments that the real one lacks, so this one's may not be real.", "In its magnetic order, a distortion shifts atoms by up to 0.01 Å, which is averaged out in the structure that is given.", "The energy above the hull has no value, since the competing phases weren't searched for spins that no one atom holds, which could lower them too."]}, "run_times": {"this_property": ["r²SCAN single point with band energies, 7 runs (6 atoms, 288 k-points, spin-polarised): from 4.5 min (bands at 69 k-points) to 15 min (bands at 320 k-points) on 4 vCPUs (Intel Xeon), summing to 61 min.", "r²SCAN single point with band energies, 4 runs (6 atoms, 288 k-points, spin-polarised): from 2.3 min (bands at 1,191 k-points) to 3.2 min (bands at 1,272 k-points) on 16 vCPUs (Intel Xeon), summing to 11 min.", "BoltzTraP2, band interpolation and Boltzmann transport, 4 runs (6 atoms, 15 bands): from 4 s (69 irreducible k-points) to 9 s (1,272 irreducible k-points) on 4 vCPUs, summing to 23 s.", "BoltzTraP2, band interpolation and Boltzmann transport (6 atoms, 15 bands, 3,572 irreducible k-points): 33 s on 32 vCPUs (AMD EPYC).", "Together these used 7.3 vCPU-hours."]}}